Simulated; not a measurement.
{"material": "P6₃/mmc ScAl₃C₃(0001) on C2/c SnNb₂O₆(100)", "family": "junctions of semiconductors and insulators", "design": {"substrate": "SnNb2O6", "film": "ScAl3C3", "fit": 1}, "method": "One abrupt interface between two stoichiometric slabs in vacuum, at 0 K, with the film strained to the substrate. Indices are on the axes of each space group's standard setting. Each crystal was relaxed beforehand in r²SCAN+rVV10 in VASP. The learned potential PET-MAD ranked its faces and endings, and with D3 chose the arrangement, and but for magnetic metals and some other magnets set the film's thinning and inner displacements and each slab's far face, which DFT holds as they are. r²SCAN+rVV10 in our DFT code (PAW, 480 eV, dipole correction) relaxed up to 6 Å on each side of the interface, and the same atoms of each slab alone, for up to three pairs of endings. The values are those of the pair with the highest work of separation less the cost of its two cuts, which is the potential's less what the bare slabs gain in DFT. Band edges are those of the unstrained bulk crystals in HSE06, plus any spin–orbit shift from r²SCAN in VASP, lined up by the atoms' potentials in each slab's middle, and followed to the interface along any field there.", "check_against_measurements": {"summary": "The valence offsets were compared with published measurements on 103 pairs, whatever face was measured, and the conduction offsets on 40, many of them derived from measured gaps. They were 0.91 and 0.93 eV off (root mean square). Half of the valence offsets were within 0.38 eV, but 19 missed by over 1 eV, and the worst by 3.9 eV. Sorted afterwards, those with a face that is said to be made neutral by a partly filled plane, or with a warning of a field, did no better than predicting no change, and those with a gap of over 6 eV were about 1.2 eV off. The work and the dipole are unchecked. About a fifth of the library was added after this comparison: most of its magnets, ordered alloys and semimetals, every crystal of over 24 atoms, and those with Pr, Nd or a noble gas.", "properties": {"valence offset": {"bar": "missed, with a mean error in a change of 0.92 eV, against a bar of 0.35 and 1.76 for predicting no change", "least_change_taken_as_resolved": "0.95 eV"}, "conduction offset": {"bar": "missed, with a mean error in a change of 0.70 eV, against a bar of 0.35 and 1.42 for predicting no change", "least_change_taken_as_resolved": "0.95 eV"}}}, "known_limit": "Our DFT code often warns that a k-mesh, which is shifted off Γ, lacks the crystal's symmetry. For 107 bulk crystals with that warning, the HSE06 gaps were within 0.1 eV of VASP's. Its effect on the slabs is untested.", "warnings": ["Nothing tests how far the two crystals would react in time, or whether this interface could be grown. Other faces, endings or oxygen contents can give very different values."], "caution": "Some of these results are doubtful; see the notes after them.", "substrate": {"formula": "SnNb2O6", "space_group": "C2/c", "lattice_lengths_A": [17.081, 4.876, 5.55], "face": "(100)", "cells_in_the_ending": 1, "outer_planes_before_relaxing": "Sn, O₂ at 1.2 Å, O₂ at 2.4 Å, Nb₂ at 2.9 Å (the cut goes through a plane of Sn₂, and leaves it partly filled, with Sn)", "on_the_relaxed_bare_face": "each element's outermost atom lies at a depth of 0.0 Å for Sn, 0.8 Å for O and 2.4 Å for Nb", "hse06_gap_eV": 2.48, "r2scan_rvv10_gap_without_spin_orbit_coupling_eV": 1.91, "spin_orbit_coupling_included": true, "bare_ionisation_energy_eV": 5.57, "bare_electron_affinity_eV": 3.09}, "film": {"formula": "ScAl3C3", "space_group": "P6_3/mmc", "lattice_lengths_A": [3.342, 3.342, 16.691], "face": "(0001)", "cells_in_the_ending": 2, "outer_planes_before_relaxing": "Sc, C₂ at 1.5 Å, Al₂ at 2.2 Å", "on_the_relaxed_bare_face": "each element's outermost atom lies at a depth of 0.0 Å for Sc, 1.0 Å for C and 1.8 Å for Al", "note": "The lattice lengths are the unstrained crystal's, and the bare levels the strained film's.", "hse06_gap_eV": 0.73, "r2scan_rvv10_gap_without_spin_orbit_coupling_eV": 0.26, "spin_orbit_coupling_included": false, "bare_ionisation_energy_eV": 2.04, "bare_electron_affinity_eV": 1.32}, "fit": "6 cells of ScAl₃C₃(0001) on 2 of SnNb₂O₆(100), with [01-10] along [001], in 54.1 Å² and 234 atoms; the film is strained by −2.7% and −4.1% in the plane and +1.6% along its normal", "values": {"valence_offset_eV": 1.85, "conduction_offset_eV": 0.1, "work_of_separation_J_per_m2": 2.64, "shortest_distance_across_A": 1.99, "interface_dipole_eV": -1.67, "alignment": "between types I and II, as the two conduction edges are nearly level"}, "standard_errors": {"valence_offset_eV": 0.2, "conduction_offset_eV": 0.2, "interface_dipole_eV": 0.2}, "definitions": {"valence_offset_eV": "The film's valence edge less the substrate's.", "conduction_offset_eV": "The film's conduction edge less the substrate's.", "work_of_separation_J_per_m2": "The energy to part the interface into two relaxed slabs, with the film still strained.", "shortest_distance_across_A": "The shortest distance between an atom of the substrate and one of the film.", "interface_dipole_eV": "How far joining raises the film's levels against the substrate's, from where a common vacuum level puts them.", "standard_errors": "Rough allowances for tied endings, a field in a slab, charge in r²SCAN's bands or a semimetal's gap on the k-mesh. They aren't statistical, and leave out the method's own error."}, "search": ["the learned potential PET-MAD, with D3's dispersion, relaxed 32 placings, and has a work of separation of 2.86 J/m² for this one", "SnNb₂O₆ ends, before relaxing and in one cell of its face, in Sn, O₂ at 1.2 Å, O₂ at 2.4 Å, Nb₂ at 2.9 Å (the cut goes through a plane of Sn₂, and leaves it partly filled, with Sn)", "ScAl₃C₃(0001) is made neutral by a partly filled outer plane, and ends, before relaxing and in 2 cells of its face, in Sc, C₂ at 1.5 Å, Al₂ at 2.2 Å"], "other_endings": [], "bonding": "shortest distance across 1.99 Å (Sc–O, the film's atom first); contacts within 1.17 times their covalent radii and 0.7 Å of both atoms' shortest: Sc–O 12.9 per nm² at 1.99–2.57 Å, C–Sn 9.2 per nm² at 2.29–2.44 Å, Al–Sn 9.2 per nm² at 2.81–2.96 Å", "structure": {"cell_A": [[0.0, 5.55, 0.0], [-9.753, 0.0, 0.0], [0.0, 0.0, 64.0]], "symbols": "Sn O O O O Nb Nb O O O O Nb Nb O O O O Sn Sn O O O O Nb Nb O O O O Nb Nb O O O O Sn Sn O O O O Nb Nb O O O O Nb Nb O O O O Sn Sn O O O O Nb Nb O O O O Nb Nb O O O O Sn Sn O O O O Nb Nb O O O O Nb Nb O O O O Sn Sn O O O O Nb Nb O O O O Nb Nb O O O O Sn Sc C C Al Al Al C Al C Al Al C C Sc Sc C C Al Al Al C Al C Al Al C C Sc Sc C C Al Al Al C Al C Al Al C C Sc Sc C C Al Al Al C Al C Al Al C C Sc Sc C C Al Al Al C Al C Al Al C C Sc Sc C C Al Al Al C Al C Al Al C C Sc Sc C C Al Al Al C Al C Al Al C C Sc Sc C C Al Al Al C Al C Al Al C C Sc Sc C C Al Al Al C Al C Al Al C C Sc", "substrate_atoms": 108, "positions_from_the_learned_potential_A": [[-3.87, 0.71, 6.8], [-2.9, 4.57, 7.57], [-2.26, 1.7, 7.69], [-4.77, 2.81, 8.74], [-0.08, 0.15, 8.65], [-3.61, 4.15, 9.2], [-1.34, 1.46, 9.24], [-2.69, 0.39, 10.13], [-2.16, 3.18, 10.1], [-4.62, 4.39, 11.11], [-0.28, 1.6, 11.17], [-3.71, 0.62, 12.01], [-1.17, 3.4, 12.01], [-2.64, 2.05, 12.47], [-2.24, 4.83, 12.47], [-4.49, 0.19, 13.66], [-0.39, 2.97, 13.66], [-1.14, 1.09, 14.9], [-3.74, 3.86, 14.9], [-0.39, 4.76, 16.14], [-4.49, 1.98, 16.14], [-2.24, 2.9, 17.34], [-2.64, 0.12, 17.34], [-1.17, 4.33, 17.79], [-3.71, 1.55, 17.79], [-0.31, 0.59, 18.64], [-4.57, 3.37, 18.64], [-2.13, 4.51, 19.7], [-2.75, 1.73, 19.7], [-1.27, 0.77, 20.55], [-3.61, 3.55, 20.55], [-0.2, 2.2, 21.0], [-4.67, 4.98, 21.0], [-2.05, 0.34, 22.2], [-2.83, 3.12, 22.2], [-3.58, 1.24, 23.44], [-1.3, 4.01, 23.44], [-2.83, 4.91, 24.68], [-2.05, 2.13, 24.68], [-4.67, 3.05, 25.88], [-0.2, 0.27, 25.88], [-3.64, 4.51, 26.3], [-1.28, 1.69, 26.31], [-2.77, 0.75, 27.15], [-2.19, 3.46, 27.19], [-4.6, 4.65, 28.31], [-0.28, 1.92, 28.19], [-3.66, 0.97, 29.1], [-1.14, 3.75, 28.95], [-2.71, 2.4, 29.83], [-2.18, 5.19, 29.37], [-4.3, 0.57, 30.78], [-0.34, 3.37, 30.55], [-2.3, 4.82, 32.14], [-8.75, 0.71, 6.8], [-7.78, 4.57, 7.57], [-7.14, 1.7, 7.69], [-9.64, 2.81, 8.74], [-4.96, 0.15, 8.65], [-8.49, 4.15, 9.2], [-6.22, 1.46, 9.24], [-7.57, 0.39, 10.13], [-7.04, 3.18, 10.1], [-9.5, 4.39, 11.11], [-5.16, 1.6, 11.17], [-8.58, 0.62, 12.01], [-6.05, 3.4, 12.01], [-7.52, 2.05, 12.47], [-7.11, 4.83, 12.47], [-9.37, 0.19, 13.66], [-5.26, 2.97, 13.66], [-6.02, 1.09, 14.9], [-8.61, 3.86, 14.9], [-5.26, 4.76, 16.14], [-9.37, 1.98, 16.14], [-7.11, 2.9, 17.34], [-7.52, 0.12, 17.34], [-6.05, 4.33, 17.79], [-8.58, 1.55, 17.79], [-5.18, 0.59, 18.64], [-9.45, 3.37, 18.64], [-7.01, 4.51, 19.7], [-7.62, 1.73, 19.7], [-6.14, 0.77, 20.55], [-8.48, 3.55, 20.55], [-5.08, 2.2, 21.0], [-9.55, 4.98, 21.0], [-6.93, 0.34, 22.2], [-7.7, 3.12, 22.2], [-8.46, 1.24, 23.44], [-6.17, 4.01, 23.44], [-7.7, 4.91, 24.68], [-6.93, 2.13, 24.68], [-9.55, 3.05, 25.88], [-5.08, 0.27, 25.88], [-8.48, 4.47, 26.32], [-6.14, 1.73, 26.33], [-7.61, 0.76, 27.19], [-7.04, 3.48, 27.29], [-9.42, 4.72, 28.2], [-5.19, 1.9, 28.29], [-8.56, 0.98, 29.07], [-6.01, 3.71, 29.16], [-7.48, 2.27, 29.9], [-7.13, 5.12, 29.53], [-9.57, 0.65, 30.61], [-5.33, 3.26, 30.92], [-8.45, 4.79, 32.13], [-5.29, 5.15, 57.2], [-6.91, 4.1, 56.21], [-5.29, 1.13, 55.79], [-8.54, 3.03, 55.5], [-6.92, 0.32, 55.2], [-6.92, 3.99, 53.22], [-8.54, 3.1, 53.31], [-5.29, 1.24, 53.39], [-6.91, 0.3, 53.22], [-8.54, 3.08, 51.23], [-6.91, 0.31, 51.23], [-6.91, 4.0, 50.49], [-5.29, 1.22, 50.49], [-5.29, 4.93, 49.03], [-6.91, 2.16, 49.03], [-8.54, 3.09, 47.56], [-6.91, 0.31, 47.56], [-6.91, 4.01, 46.83], [-5.29, 1.23, 46.83], [-8.54, 3.09, 44.79], [-6.91, 4.0, 44.79], [-6.91, 0.32, 44.79], [-5.29, 1.23, 44.79], [-6.91, 4.01, 42.76], [-5.29, 1.23, 42.76], [-8.54, 3.09, 42.02], [-6.91, 0.31, 42.02], [-5.29, 4.93, 40.55], [-6.91, 2.16, 40.55], [-6.91, 4.0, 39.09], [-5.29, 1.23, 39.09], [-8.54, 3.08, 38.35], [-6.91, 0.31, 38.35], [-6.92, 3.99, 36.07], [-8.55, 3.05, 36.34], [-5.3, 1.26, 36.39], [-6.91, 0.32, 36.3], [-8.59, 2.97, 34.34], [-6.83, 0.34, 34.22], [-6.97, 3.95, 33.88], [-5.31, 1.37, 33.44], [-6.81, 2.35, 32.11], [-8.54, 5.15, 57.2], [-0.41, 4.1, 56.21], [-8.54, 1.13, 55.79], [-2.04, 3.03, 55.5], [-0.41, 0.32, 55.2], [-0.41, 3.99, 53.22], [-2.04, 3.1, 53.31], [-8.54, 1.24, 53.39], [-0.41, 0.3, 53.22], [-2.04, 3.08, 51.23], [-0.41, 0.31, 51.23], [-0.41, 4.0, 50.49], [-8.54, 1.22, 50.49], [-8.54, 4.93, 49.03], [-0.41, 2.16, 49.03], [-2.04, 3.09, 47.56], [-0.41, 0.31, 47.56], [-0.41, 4.01, 46.83], [-8.54, 1.23, 46.83], [-2.04, 3.09, 44.79], [-0.41, 4.0, 44.79], [-0.41, 0.32, 44.79], [-8.54, 1.23, 44.79], [-0.41, 4.01, 42.76], [-8.54, 1.23, 42.76], [-2.04, 3.09, 42.02], [-0.41, 0.31, 42.02], [-8.54, 4.93, 40.55], [-0.41, 2.16, 40.55], [-0.41, 4.0, 39.09], [-8.54, 1.23, 39.09], [-2.04, 3.08, 38.35], [-0.41, 0.31, 38.35], [-0.41, 3.99, 36.34], [-2.02, 3.06, 36.32], [-8.53, 1.2, 36.44], [-0.42, 0.31, 36.28], [-2.0, 2.98, 34.3], [-0.43, 0.28, 34.27], [-0.41, 3.95, 33.6], [-8.54, 1.19, 33.38], [-0.41, 2.08, 32.04], [-2.04, 5.15, 57.2], [-3.66, 4.1, 56.21], [-2.04, 1.13, 55.79], [-5.29, 3.03, 55.5], [-3.66, 0.32, 55.2], [-3.66, 3.99, 53.22], [-5.29, 3.1, 53.31], [-2.04, 1.24, 53.39], [-3.66, 0.3, 53.22], [-5.29, 3.08, 51.23], [-3.66, 0.31, 51.23], [-3.66, 4.0, 50.49], [-2.04, 1.22, 50.49], [-2.04, 4.93, 49.03], [-3.66, 2.16, 49.03], [-5.29, 3.09, 47.56], [-3.66, 0.31, 47.56], [-3.66, 4.01, 46.83], [-2.04, 1.23, 46.83], [-5.29, 3.09, 44.79], [-3.66, 4.0, 44.79], [-3.66, 0.32, 44.79], [-2.04, 1.23, 44.79], [-3.66, 4.01, 42.76], [-2.04, 1.23, 42.76], [-5.29, 3.09, 42.02], [-3.66, 0.31, 42.02], [-2.04, 4.93, 40.55], [-3.66, 2.16, 40.55], [-3.66, 4.0, 39.09], [-2.04, 1.23, 39.09], [-5.29, 3.08, 38.35], [-3.66, 0.31, 38.35], [-3.64, 4.02, 36.09], [-5.28, 3.12, 36.35], [-2.05, 1.21, 36.45], [-3.67, 0.33, 36.3], [-5.27, 3.13, 34.29], [-3.78, 0.39, 34.23], [-3.6, 4.0, 33.85], [-2.06, 1.21, 33.35], [-3.82, 2.22, 31.93]], "relaxed_positions_A": [[-3.87, 0.71, 6.8], [-2.9, 4.57, 7.57], [-2.26, 1.7, 7.69], [-4.77, 2.81, 8.74], [-0.08, 0.15, 8.65], [-3.61, 4.15, 9.2], [-1.34, 1.46, 9.24], [-2.69, 0.39, 10.13], [-2.16, 3.18, 10.1], [-4.62, 4.39, 11.11], [-0.28, 1.6, 11.17], [-3.71, 0.62, 12.01], [-1.17, 3.4, 12.01], [-2.64, 2.05, 12.47], [-2.24, 4.83, 12.47], [-4.49, 0.19, 13.66], [-0.39, 2.97, 13.66], [-1.14, 1.09, 14.9], [-3.74, 3.86, 14.9], [-0.39, 4.76, 16.14], [-4.49, 1.98, 16.14], [-2.24, 2.9, 17.34], [-2.64, 0.12, 17.34], [-1.17, 4.33, 17.79], [-3.71, 1.55, 17.79], [-0.31, 0.59, 18.64], [-4.57, 3.37, 18.64], [-2.13, 4.51, 19.7], [-2.75, 1.73, 19.7], [-1.27, 0.77, 20.55], [-3.61, 3.55, 20.55], [-0.2, 2.2, 21.0], [-4.67, 4.98, 21.0], [-2.05, 0.34, 22.2], [-2.83, 3.12, 22.2], [-3.58, 1.24, 23.44], [-1.3, 4.01, 23.44], [-2.83, 4.91, 24.68], [-2.05, 2.13, 24.68], [-4.67, 3.05, 25.88], [-0.2, 0.27, 25.88], [-3.63, 4.5, 26.32], [-1.28, 1.68, 26.32], [-2.76, 0.74, 27.15], [-2.18, 3.48, 27.16], [-4.6, 4.63, 28.3], [-0.29, 1.9, 28.19], [-3.68, 0.92, 29.11], [-1.15, 3.71, 28.97], [-2.7, 2.39, 29.71], [-2.19, 5.17, 29.41], [-4.29, 0.56, 30.79], [-0.35, 3.35, 30.56], [-2.35, 4.78, 32.17], [-8.75, 0.71, 6.8], [-7.78, 4.57, 7.57], [-7.14, 1.7, 7.69], [-9.64, 2.81, 8.74], [-4.96, 0.15, 8.65], [-8.49, 4.15, 9.2], [-6.22, 1.46, 9.24], [-7.57, 0.39, 10.13], [-7.04, 3.18, 10.1], [-9.5, 4.39, 11.11], [-5.16, 1.6, 11.17], [-8.58, 0.62, 12.01], [-6.05, 3.4, 12.01], [-7.52, 2.05, 12.47], [-7.11, 4.83, 12.47], [-9.37, 0.19, 13.66], [-5.26, 2.97, 13.66], [-6.02, 1.09, 14.9], [-8.61, 3.86, 14.9], [-5.26, 4.76, 16.14], [-9.37, 1.98, 16.14], [-7.11, 2.9, 17.34], [-7.52, 0.12, 17.34], [-6.05, 4.33, 17.79], [-8.58, 1.55, 17.79], [-5.18, 0.59, 18.64], [-9.45, 3.37, 18.64], [-7.01, 4.51, 19.7], [-7.62, 1.73, 19.7], [-6.14, 0.77, 20.55], [-8.48, 3.55, 20.55], [-5.08, 2.2, 21.0], [-9.55, 4.98, 21.0], [-6.93, 0.34, 22.2], [-7.7, 3.12, 22.2], [-8.46, 1.24, 23.44], [-6.17, 4.01, 23.44], [-7.7, 4.91, 24.68], [-6.93, 2.13, 24.68], [-9.55, 3.05, 25.88], [-5.08, 0.27, 25.88], [-8.47, 4.46, 26.34], [-6.14, 1.72, 26.35], [-7.61, 0.76, 27.18], [-7.04, 3.49, 27.27], [-9.42, 4.71, 28.19], [-5.21, 1.89, 28.27], [-8.58, 0.93, 29.09], [-6.01, 3.67, 29.17], [-7.47, 2.26, 29.83], [-7.14, 5.08, 29.55], [-9.52, 0.63, 30.67], [-5.34, 3.23, 30.92], [-8.45, 4.77, 32.16], [-5.31, 5.14, 57.27], [-6.93, 4.09, 56.28], [-5.31, 1.12, 55.86], [-8.56, 3.01, 55.57], [-6.93, 0.31, 55.27], [-6.93, 3.98, 53.29], [-8.56, 3.09, 53.38], [-5.3, 1.22, 53.46], [-6.93, 0.29, 53.29], [-8.56, 3.07, 51.3], [-6.93, 0.29, 51.3], [-6.93, 3.99, 50.56], [-5.3, 1.21, 50.56], [-5.3, 4.92, 49.1], [-6.93, 2.14, 49.1], [-8.56, 3.08, 47.63], [-6.93, 0.3, 47.63], [-6.93, 3.99, 46.89], [-5.3, 1.22, 46.89], [-8.56, 3.08, 44.86], [-6.93, 3.99, 44.86], [-6.93, 0.3, 44.86], [-5.3, 1.22, 44.86], [-6.93, 3.99, 42.83], [-5.3, 1.22, 42.83], [-8.56, 3.08, 42.09], [-6.93, 0.3, 42.09], [-5.3, 4.92, 40.62], [-6.93, 2.14, 40.62], [-6.93, 3.99, 39.16], [-5.3, 1.21, 39.16], [-8.56, 3.07, 38.42], [-6.93, 0.3, 38.42], [-6.94, 3.98, 36.14], [-8.57, 3.04, 36.41], [-5.31, 1.25, 36.49], [-6.92, 0.31, 36.36], [-8.61, 2.96, 34.41], [-6.85, 0.34, 34.27], [-6.99, 3.94, 33.93], [-5.33, 1.34, 33.47], [-6.84, 2.36, 32.16], [-8.56, 5.14, 57.27], [-0.43, 4.09, 56.28], [-8.56, 1.12, 55.86], [-2.05, 3.01, 55.57], [-0.43, 0.31, 55.27], [-0.43, 3.98, 53.29], [-2.05, 3.09, 53.38], [-8.56, 1.22, 53.46], [-0.43, 0.29, 53.29], [-2.05, 3.07, 51.3], [-0.43, 0.29, 51.3], [-0.43, 3.99, 50.56], [-8.56, 1.21, 50.56], [-8.55, 4.92, 49.1], [-0.43, 2.14, 49.1], [-2.05, 3.08, 47.63], [-0.43, 0.3, 47.63], [-0.43, 3.99, 46.89], [-8.55, 1.22, 46.89], [-2.05, 3.08, 44.86], [-0.43, 3.99, 44.86], [-0.43, 0.3, 44.86], [-8.55, 1.22, 44.86], [-0.43, 3.99, 42.83], [-8.56, 1.22, 42.83], [-2.05, 3.08, 42.09], [-0.43, 0.3, 42.09], [-8.55, 4.92, 40.62], [-0.43, 2.14, 40.62], [-0.43, 3.99, 39.16], [-8.56, 1.21, 39.16], [-2.05, 3.07, 38.42], [-0.43, 0.3, 38.42], [-0.42, 3.98, 36.43], [-2.04, 3.05, 36.39], [-8.55, 1.19, 36.52], [-0.43, 0.3, 36.34], [-2.02, 2.98, 34.37], [-0.44, 0.26, 34.31], [-0.42, 3.93, 33.63], [-8.56, 1.18, 33.42], [-0.42, 2.08, 32.09], [-2.06, 5.14, 57.27], [-3.68, 4.09, 56.28], [-2.05, 1.12, 55.86], [-5.31, 3.01, 55.57], [-3.68, 0.31, 55.27], [-3.68, 3.98, 53.29], [-5.31, 3.09, 53.38], [-2.05, 1.22, 53.46], [-3.68, 0.29, 53.29], [-5.3, 3.07, 51.3], [-3.68, 0.29, 51.3], [-3.68, 3.99, 50.56], [-2.05, 1.21, 50.56], [-2.05, 4.92, 49.1], [-3.68, 2.14, 49.1], [-5.3, 3.08, 47.63], [-3.68, 0.3, 47.63], [-3.68, 3.99, 46.89], [-2.05, 1.22, 46.89], [-5.3, 3.08, 44.86], [-3.68, 3.99, 44.86], [-3.68, 0.3, 44.86], [-2.05, 1.22, 44.86], [-3.68, 3.99, 42.83], [-2.05, 1.22, 42.83], [-5.3, 3.08, 42.09], [-3.68, 0.3, 42.09], [-2.05, 4.92, 40.62], [-3.68, 2.14, 40.62], [-3.68, 3.99, 39.16], [-2.05, 1.21, 39.16], [-5.3, 3.07, 38.42], [-3.68, 0.3, 38.42], [-3.66, 4.0, 36.15], [-5.29, 3.1, 36.41], [-2.06, 1.2, 36.53], [-3.69, 0.33, 36.36], [-5.29, 3.11, 34.35], [-3.79, 0.38, 34.3], [-3.62, 3.99, 33.91], [-2.08, 1.19, 33.37], [-3.85, 2.22, 32.0]], "largest_force_eV_per_A": 0.015}, "notes_on_the_results": {"warnings": ["SnNb₂O₆'s bare levels, and so the dipole, are those of its partly filled plane, and may be far from a real surface's. So may the line-up, where the crystals hardly bond.", "Alone, the slab of ScAl₃C₃ has states deep in its gap, as a face that isn't fully reconstructed does. Its bare levels, the dipole and the work may therefore be far from a real surface's, and so may the line-up where the crystals hardly bond.", "In r²SCAN's narrower gaps the two crystals' bands overlap, so charge that passes between them may make the offsets too small.", "The joined cell has rearranged, moving an atom of Sn in SnNb₂O₆ by 1.5 Å, and another search could end elsewhere.", "The crystals have begun to react or mix, and the values include that. These atoms have lost at least half of their shortest bonds to their own crystal, and are bonded to the other: 2 O of SnNb₂O₆ (from Sn to Sc)."]}, "run_times": ["structure search with the learned potential PET-MAD and D3 (234 atoms): 491 s on 16 vCPUs (AMD EPYC).", "r²SCAN+rVV10 potentials and edges of a bulk crystal in our DFT code, 2 runs (14 to 18 atoms): 11 to 25 s each on 16 vCPUs (Intel Xeon).", "HSE06 band edges of a bulk crystal in our DFT code (18 atoms): 12 s on 60 vCPUs (AMD EPYC).", "HSE06 band edges of a bulk crystal in our DFT code (14 atoms): 7 s on 16 vCPUs (AMD EPYC).", "r²SCAN+rVV10 relaxation of a slab in our DFT code, 3 runs (126 to 234 atoms): 770 to 8,400 s each on 16 vCPUs (Intel Xeon).", "r²SCAN+rVV10 single point of a slab in our DFT code, 2 runs (126 to 234 atoms): 241 to 1,889 s each on 16 vCPUs (Intel Xeon).", "r²SCAN+rVV10 relaxation of a slab in our DFT code (108 atoms): 157 s on 16 vCPUs (Intel Xeon).", "r²SCAN+rVV10 single point of a slab in our DFT code (108 atoms): 86 s on 16 vCPUs (Intel Xeon)."]}